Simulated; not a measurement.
{"series": "Ordered monolayers: R = butyl; bare TiN(100); 3.74 molecules per nm²", "what_changes": "the head", "about": "These values are gathered from the members' own records, and the series may have further members that aren't given here. A pair of members is compared in the methods that have both. The methods disagree on it if two put it in opposite orders, each by more than any stated margin, and it's otherwise too close to tell if one is within that margin. Signs are counted likewise. A percentage is null where the mean size is within the margin. Agreement between methods doesn't show that they're right.", "quantities": [{"quantity": "the energy of the equation, per molecule, in eV", "methods_and_checks": ["Plane-wave PAW DFT in VASP 6.6.1, at 0 K with no vibrations. rev-vdW-DF2 relaxed the structures, and r²SCAN+rVV10, optB88-vdW and BEEF-vdW are single points on those. These calculations missed our marks against measured monolayers, as their changes of work function are off by 69 to 87%, mostly too negative, and their energies are unchecked. A second, harder search of 55 random layers found a packing over 0.1 eV lower for 3 of them, by up to 0.3 eV (16%). It moved their changes of work function, which depend strongly on the packing, by about 0.14 eV (12%) on average, and by up to 1.6 eV."], "members": [{"member": "R–COOH → RCOO* + ½ H₂", "rev-vdW-DF2": -2.54, "r²SCAN+rVV10": -2.8, "optB88-vdW": -2.84, "BEEF-vdW": -2.32}, {"member": "R–C≡CH → RCC* + ½ H₂", "rev-vdW-DF2": -0.65, "r²SCAN+rVV10": -0.88, "optB88-vdW": -0.9, "BEEF-vdW": -0.3}, {"member": "R–NH₂ → RNH₂*", "rev-vdW-DF2": -1.11, "r²SCAN+rVV10": -1.23, "optB88-vdW": -1.29, "BEEF-vdW": -0.74}, {"member": "R–OH → RO* + ½ H₂", "rev-vdW-DF2": -1.57, "r²SCAN+rVV10": -1.78, "optB88-vdW": -1.84}, {"member": "R–PO(OH)₂ → RPO₃* + H₂", "rev-vdW-DF2": -2.95, "r²SCAN+rVV10": -3.34, "optB88-vdW": -3.33, "BEEF-vdW": -2.53}, {"member": "R–PO(OH)₂ → RPO₃H* + ½ H₂", "rev-vdW-DF2": -3.29, "r²SCAN+rVV10": -3.64, "optB88-vdW": -3.62, "BEEF-vdW": -2.78}, {"member": "R–SH → RS* + ½ H₂", "rev-vdW-DF2": -1.41, "r²SCAN+rVV10": -1.58, "optB88-vdW": -1.61, "BEEF-vdW": -1.03}, {"member": "R–SO₃H → RSO₃* + ½ H₂", "rev-vdW-DF2": -2.84, "r²SCAN+rVV10": -3.19, "optB88-vdW": -3.17, "BEEF-vdW": -2.5}]}, {"quantity": "the change of work function, in eV"}]}